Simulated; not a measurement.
{"property": "segregation of a dopant, solute or vacancy to a planar fault", "host": "Si", "host_structure": "diamond-cubic", "fault": "coherent twin boundary on (1 1 1)", "guest": "interstitial O, neutral", "series": ["Interstitials at the coherent twin boundary on (1 1 1) in diamond-cubic Si"], "definition": "A segregation energy is that of the cell with the guest at a site, less that with it at the reference, 9.4 Å from the fault's middle. A negative one means that the fault binds the guest. The record is for this charge alone, which needn't be the stable one.", "method": "r²SCAN in VASP 6.6.1, with plane waves and PAW, in a fixed periodic cell of 288 sites, in which the faults lie 19 Å apart and the guest 13.3 Å from its images. The learned potential PET-MAD, which knows no charge, relaxed 18 starts, in the empty spheres and bonds near the fault and far from it. r²SCAN relaxed every atom from 4 starts, among them the potential's lowest forms, shaken and without symmetry. It took the PAW files Si and O, and our own optimiser moved the atoms. Any Bader charges are critic2's, on VASP's grid, and any moments are within the PAW spheres. The plane waves had a cutoff of 500 eV, with Gaussian smearing of 0.01 eV, and energies are taken to zero width. The k-mesh was 2×2×1, shifted off Γ. Each final structure was run with and without spin, unless it had closed shells and a gap of over 0.4 eV, and the lower state kept. HSE06 and PBEsol repeated the main sites as single points on r²SCAN's structures, at 500 and 500 eV. The structures were scaled by 0.999 for PBEsol, which brings the pure host to that functional's own volume. HSE06 began from r²SCAN's spin, at the one k-point (¼, ¼, ¼) and with a coarser grid for the orbitals, and its energies add r²SCAN's change from those to its own mesh and grid. There is no spin–orbit coupling, and no vibration or temperature. Neighbours are listed out to 2.87 Å, or to 1.22 times the nearest one's distance if that is more. The clean fault's and the perfect crystal's values are from smaller cells, with their own meshes and cutoffs.", "known_errors": "No segregation energy has been checked against a measurement. Wider or longer cells moved ten guests' energies by 0.003 eV (3%) on average, and at most by 0.019. A search with about three times the starts, and harder shakes, changed one of 32 cases drawn at random by over 0.01 eV: an interstitial H, by 0.08. None of those guests had a lone pair. Any checks and tests that are quoted were made in another program, our DFT code, on like cells. On 33 cases in semiconductors, the two programs' segregation energies differed on average by 0.005 eV (2%) in r²SCAN and 0.004 (2%) in HSE06, and at most by 0.04 of 1.5 eV.", "segregation_energy_on_the_lowest_site_found_in_the_fault's_own_layers_eV": {"r2SCAN": -0.016, "HSE06": -0.017, "PBEsol": 0.012}, "agreement": "The methods disagree on the sign. They span 0.029, or 193% of their mean size.", "sites": [{"height_ang": 0.0, "segregation_energy_eV": {"r2SCAN": -0.016, "HSE06": -0.017, "PBEsol": 0.012}, "r2SCAN": {"neighbours_ang": "2 Si at 1.609", "bader_charge_e": -1.7, "gap_on_a_mesh_that_misses_the_band_edges_eV": 1.04}}, {"height_ang": -1.37, "segregation_energy_eV": {"r2SCAN": 0.014}, "r2SCAN": {"neighbours_ang": "2 Si at 1.614", "bader_charge_e": -1.7, "gap_on_a_mesh_that_misses_the_band_edges_eV": 1.04}}, {"height_ang": -3.16, "segregation_energy_eV": {"r2SCAN": 0.058}, "r2SCAN": {"neighbours_ang": "2 Si at 1.608", "bader_charge_e": -1.7, "gap_on_a_mesh_that_misses_the_band_edges_eV": 1.04}}, {"height_ang": -9.43, "role": "the reference", "stands_at_eV": 0.0, "r2SCAN": {"neighbours_ang": "2 Si at 1.609", "bader_charge_e": -1.7, "gap_on_a_mesh_that_misses_the_band_edges_eV": 1.04}}], "relaxation_volume_at_the_reference_from_the_cell's_pressure_r2SCAN_ang3": 12.5, "clean_fault_r2SCAN": {"energy_mJ_per_m2": 19.0, "expansion_along_the_normal_ang": 0.017, "volume_for_each_site_ang3": 20.14}, "perfect_crystal_r2SCAN": {"space_group": "Fd-3m (227)", "unstrained_cell_to_which_the_indices_refer": {"a_ang": 5.44, "b_ang": 5.44, "c_ang": 5.44, "alpha": 90.0, "beta": 90.0, "gamma": 90.0}, "bulk_modulus_at_fixed_shape_and_sites_GPa": 98, "unstrained_gap_on_its_own_denser_mesh_eV": 0.78}, "structures_r2SCAN": {"about": "The atoms are those nearest the guest, in Å from it, with z along the fault's normal.", "cell_ang": [[11.54, -6.663, 0.0], [0.0, 13.325, 0.0], [0.0, 0.0, 37.723]], "at_a_height_of_0.0_ang": ["O 0.000 0.000 0.000", "Si -0.035 -0.022 -1.608", "Si -0.036 -0.023 1.608", "Si 1.934 1.114 2.125", "Si 1.935 1.115 -2.126", "Si -2.011 1.112 -2.113", "Si -2.012 1.112 2.112", "Si -0.040 -2.301 -2.112", "Si -0.041 -2.302 2.111", "Si 1.879 3.285 1.195", "Si 1.880 3.285 -1.196", "Si 3.787 -0.018 1.195", "Si 3.787 -0.018 -1.196", "Si -1.959 3.287 -1.196", "Si -1.959 3.287 1.194", "Si 1.870 -3.344 -1.196", "Si 1.870 -3.344 1.194", "Si -3.869 -0.020 -1.196", "Si -3.870 -0.020 1.194", "Si -1.950 -3.344 -1.196", "Si -1.950 -3.344 1.194"], "at_the_reference": ["O 0.000 0.000 0.000", "Si -0.022 -0.031 -1.609", "Si -0.022 -0.029 1.609", "Si 1.949 1.104 -2.115", "Si -0.026 2.246 2.114", "Si 1.946 -1.172 2.109", "Si -1.997 1.103 -2.107", "Si -0.025 -2.309 -2.102", "Si -1.994 -1.170 2.101", "Si 1.885 3.277 -1.187", "Si 1.888 3.276 1.187", "Si 3.798 -0.030 1.187", "Si 3.799 -0.037 -1.188", "Si -1.934 3.278 -1.186", "Si -1.939 3.277 1.188", "Si 1.885 -3.347 1.188", "Si 1.891 -3.345 -1.186", "Si -3.850 -0.037 -1.187", "Si -3.850 -0.030 1.186", "Si -1.935 -3.348 1.187", "Si -1.940 -3.346 -1.186"]}, "run_times": ["r²SCAN relaxation of the perfect crystal, in VASP (2 atoms): 40 s on 16 vCPUs (AMD EPYC).", "r²SCAN relaxation of a fault, with single points of it and of the perfect crystal, in VASP (24 atoms): 175 s on 32 vCPUs (Intel Xeon).", "a search of a guest's sites and forms on the learned potential PET-MAD (288 atoms): 252 s on 16 vCPUs (Intel Xeon).", "r²SCAN runs of the wide cell without a guest, in VASP, 2 runs (288 atoms): 1,875 to 2,987 s each on 32 vCPUs (AMD EPYC).", "r²SCAN relaxation and single point of a guest at one site, in VASP, 4 runs (289 atoms): 12,937 to 36,283 s each on 32 vCPUs (AMD EPYC, Intel Xeon).", "HSE06 single points on r²SCAN's structures, in VASP, 2 runs (289 atoms): 3,397 to 6,173 s each on 32 vCPUs (AMD EPYC, Intel Xeon).", "PBEsol search for the perfect crystal's volume, in VASP (2 atoms): 10 s on 16 vCPUs (Intel Xeon).", "PBEsol single points on r²SCAN's structures, in VASP, 2 runs (289 atoms): 1,328 to 1,388 s each on 32 vCPUs (AMD EPYC)."]}